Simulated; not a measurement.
{"series": "Light impurities in Ta₄N₅, at Ta vacancies", "what_changes": "the guest", "about": "These values are gathered from the members' own records, and the series may have further members that aren't given here. A pair of members is compared in the methods that have both. The methods disagree on it if two put it in opposite orders, each by more than any stated margin, and it's otherwise too close to tell if one is within that margin. Signs are counted likewise. A percentage is null where the mean size is within the margin. Agreement between methods doesn't show that they're right.", "quantities": [{"quantity": "the static solution energy from the guest's element, with the removed atom going to its own pure element, in eV", "methods_and_checks": ["Calculated in VASP, in an ideal crystal, at r²SCAN's structures, which began from learned potentials' searches. The other methods are single points. We found no sound measurement for this sort of guest and host, so these values are unchecked."], "members": [{"member": "H", "note": "The guest's element is taken as H₂ gas.", "r²SCAN": 1.95, "r²SCAN+rVV10": 2.14, "PBEsol": 2.97, "RPBE": 2.11}, {"member": "He", "note": "The guest's element is taken as He gas.", "r²SCAN": 2.9, "r²SCAN+rVV10": 3.08, "PBEsol": 3.95, "RPBE": 3.08}, {"member": "B", "note": "The guest's element is taken as α-rhombohedral B.", "r²SCAN": 2.77, "r²SCAN+rVV10": 2.91, "PBEsol": 3.32, "RPBE": 2.69}, {"member": "C", "note": "The guest's element is taken as diamond, which is not its standard state. That vacancy isn't a plain one: with the guest a host atom leaves its site. The guest is hardly bound, or repelled, at the places tried near that vacancy, and one further off may bind it more.", "r²SCAN": 4.96, "r²SCAN+rVV10": 5.18, "PBEsol": 6.04, "RPBE": 4.76}, {"member": "O", "note": "The guest's element is taken as O₂ gas. That vacancy isn't a plain one: with the guest a host atom leaves its site.", "r²SCAN": 1.84, "r²SCAN+rVV10": 1.96, "PBEsol": 2.76, "RPBE": 2.22}, {"member": "F", "note": "The guest's element is taken as F₂ gas.", "r²SCAN": 0.89, "r²SCAN+rVV10": 1.04, "PBEsol": 2.46, "RPBE": 1.55}, {"member": "P", "note": "The guest's element is taken as P₂ gas, which is not its standard state.", "r²SCAN": 3.78, "r²SCAN+rVV10": 3.67, "PBEsol": 3.64, "RPBE": 3.86}, {"member": "S", "note": "The guest's element is taken as S₂ gas, which is not its standard state. This crystal has empty places, and in the lowest interstitial at least one of its atoms has left its own site, which may take a high barrier. By the quicker settings, the guest in the undisturbed crystal lies about 0.6 eV higher, and would have a higher solution energy, a stronger binding to vacancies and perhaps a lower barrier, by up to that much. Its own record lists a doubt.", "r²SCAN": 4.87, "r²SCAN+rVV10": 4.85, "PBEsol": 5.3, "RPBE": 5.02}, {"member": "Cl", "note": "The guest's element is taken as Cl₂ gas. This crystal has empty places, and in the lowest interstitial at least one of its atoms has left its own site, which may take a high barrier. By the quicker settings, the guest in the undisturbed crystal lies about 0.8 eV higher, and would have a higher solution energy, a stronger binding to vacancies and perhaps a lower barrier, by up to that much. That vacancy isn't a plain one: with the guest a host atom leaves its site. Its own record lists a doubt.", "r²SCAN": 5.76, "r²SCAN+rVV10": 5.8, "PBEsol": 6.56, "RPBE": 6.02}, {"member": "Ar", "note": "The guest's element is taken as Ar gas.", "r²SCAN": 9.12, "r²SCAN+rVV10": 9.13, "PBEsol": 9.91, "RPBE": 9.43}, {"member": "Br", "note": "The guest's element is taken as Br₂ gas, which is not its standard state. This crystal has empty places, and in the lowest interstitial at least one of its atoms has left its own site, which may take a high barrier. By the quicker settings, the guest in the undisturbed crystal lies about 1.3 eV higher, and would have a higher solution energy, a stronger binding to vacancies and perhaps a lower barrier, by up to that much. That vacancy isn't a plain one: with the guest a host atom leaves its site. Its own record lists a doubt.", "r²SCAN": 7.33, "r²SCAN+rVV10": 7.33, "PBEsol": 8.03, "RPBE": 7.57}, {"member": "I", "note": "The guest's element is taken as I₂ gas, which is not its standard state. This crystal has empty places, and in the lowest interstitial at least one of its atoms has left its own site, which may take a high barrier. The values assume that such an atom stays near, though it may go off altogether and leave the guest with a vacancy. That vacancy isn't a plain one: with the guest a host atom leaves its site. Its own record lists a doubt.", "r²SCAN": 9.64, "r²SCAN+rVV10": 9.57, "PBEsol": 10.02, "RPBE": 9.68}], "agreement": {"margin": 0.03, "all methods": {"on_each_member's_sign": {"agree": 12, "disagree": 0}, "on_each_pair's_order": {"agree": 63, "disagree": 3}}, "r²SCAN+rVV10 against r²SCAN": {"on_each_member's_sign": {"agree": 12, "disagree": 0}, "on_each_pair's_order": {"agree": 66, "disagree": 0}, "mean_difference": 0.0708, "mean_absolute_difference_as_percent_of_the_mean_size": 2.2, "mean_absolute_difference_in_changes_between_members_as_percent_of_their_mean_size": 3.9}, "PBEsol against r²SCAN": {"on_each_member's_sign": {"agree": 12, "disagree": 0}, "on_each_pair's_order": {"agree": 65, "disagree": 1}, "mean_difference": 0.762, "mean_absolute_difference_as_percent_of_the_mean_size": 16.9, "mean_absolute_difference_in_changes_between_members_as_percent_of_their_mean_size": 14.6}, "RPBE against r²SCAN": {"on_each_member's_sign": {"agree": 12, "disagree": 0}, "on_each_pair's_order": {"agree": 64, "disagree": 2}, "mean_difference": 0.182, "mean_absolute_difference_as_percent_of_the_mean_size": 4.9, "mean_absolute_difference_in_changes_between_members_as_percent_of_their_mean_size": 7.5}}}, {"quantity": "the static binding energy of an interstitial guest to the vacancy, positive where they attract, in eV", "methods_and_checks": ["Calculated in VASP, in an ideal crystal, at r²SCAN's structures, which began from learned potentials' searches. The other methods are single points. We found no sound measurement for this sort of guest and host, so these values are unchecked."], "members": [{"member": "H", "r²SCAN": 1.16, "r²SCAN+rVV10": 1.18, "PBEsol": 1.12, "RPBE": 1.08}, {"member": "He", "r²SCAN": 0.11, "r²SCAN+rVV10": 0.12, "PBEsol": 0.21, "RPBE": 0.17}, {"member": "B", "r²SCAN": 2.06, "r²SCAN+rVV10": 2.14, "PBEsol": 2.49, "RPBE": 2.13}, {"member": "C", "note": "That vacancy isn't a plain one: with the guest a host atom leaves its site. The guest is hardly bound, or repelled, at the places tried near that vacancy, and one further off may bind it more.", "r²SCAN": -0.05, "r²SCAN+rVV10": -0.03, "PBEsol": 0.38, "RPBE": 0.28}, {"member": "O", "note": "That vacancy isn't a plain one: with the guest a host atom leaves its site.", "r²SCAN": 0.63, "r²SCAN+rVV10": 0.67, "PBEsol": 1.32, "RPBE": 0.91}, {"member": "F", "r²SCAN": 0.99, "r²SCAN+rVV10": 0.98, "PBEsol": 1.13, "RPBE": 1.1}, {"member": "P", "r²SCAN": 1.49, "r²SCAN+rVV10": 1.59, "PBEsol": 2.43, "RPBE": 1.68}, {"member": "S", "note": "This crystal has empty places, and in the lowest interstitial at least one of its atoms has left its own site, which may take a high barrier. By the quicker settings, the guest in the undisturbed crystal lies about 0.6 eV higher, and would have a higher solution energy, a stronger binding to vacancies and perhaps a lower barrier, by up to that much. Its own record lists a doubt.", "r²SCAN": 0.46, "r²SCAN+rVV10": 0.43, "PBEsol": 0.94, "RPBE": 0.71}, {"member": "Cl", "note": "This crystal has empty places, and in the lowest interstitial at least one of its atoms has left its own site, which may take a high barrier. By the quicker settings, the guest in the undisturbed crystal lies about 0.8 eV higher, and would have a higher solution energy, a stronger binding to vacancies and perhaps a lower barrier, by up to that much. That vacancy isn't a plain one: with the guest a host atom leaves its site. Its own record lists a doubt.", "r²SCAN": 0.91, "r²SCAN+rVV10": 0.83, "PBEsol": 1.23, "RPBE": 1.23}, {"member": "Ar", "r²SCAN": 0.77, "r²SCAN+rVV10": 0.77, "PBEsol": 0.97, "RPBE": 0.83}, {"member": "Br", "note": "This crystal has empty places, and in the lowest interstitial at least one of its atoms has left its own site, which may take a high barrier. By the quicker settings, the guest in the undisturbed crystal lies about 1.3 eV higher, and would have a higher solution energy, a stronger binding to vacancies and perhaps a lower barrier, by up to that much. That vacancy isn't a plain one: with the guest a host atom leaves its site. Its own record lists a doubt.", "r²SCAN": 1.05, "r²SCAN+rVV10": 0.99, "PBEsol": 1.27, "RPBE": 1.25}, {"member": "I", "note": "This crystal has empty places, and in the lowest interstitial at least one of its atoms has left its own site, which may take a high barrier. The values assume that such an atom stays near, though it may go off altogether and leave the guest with a vacancy. That vacancy isn't a plain one: with the guest a host atom leaves its site. Its own record lists a doubt.", "r²SCAN": 1.54, "r²SCAN+rVV10": 1.51, "PBEsol": 1.74, "RPBE": 1.6}], "agreement": {"margin": 0.03, "all methods": {"on_each_member's_sign": {"agree": 11, "disagree": 1}, "on_each_pair's_order": {"agree": 52, "disagree": 10, "too_close_to_tell": 4}}, "r²SCAN+rVV10 against r²SCAN": {"on_each_member's_sign": {"agree": 11, "disagree": 0, "too_close_to_tell": 1}, "on_each_pair's_order": {"agree": 64, "disagree": 1, "too_close_to_tell": 1}, "mean_difference": 0.005, "mean_absolute_difference_as_percent_of_the_mean_size": 4.3, "mean_absolute_difference_in_changes_between_members_as_percent_of_their_mean_size": 8.7}, "PBEsol against r²SCAN": {"on_each_member's_sign": {"agree": 11, "disagree": 1}, "on_each_pair's_order": {"agree": 54, "disagree": 10, "too_close_to_tell": 2}, "mean_difference": 0.343, "mean_absolute_difference_as_percent_of_the_mean_size": 37.3, "mean_absolute_difference_in_changes_between_members_as_percent_of_their_mean_size": 43.6}, "RPBE against r²SCAN": {"on_each_member's_sign": {"agree": 11, "disagree": 1}, "on_each_pair's_order": {"agree": 58, "disagree": 6, "too_close_to_tell": 2}, "mean_difference": 0.154, "mean_absolute_difference_as_percent_of_the_mean_size": 17.9, "mean_absolute_difference_in_changes_between_members_as_percent_of_their_mean_size": 20.9}}}]}